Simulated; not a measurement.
{"formula": "Ba9Ge3N2", "space_group": "P-3m1", "property": "orbital make-up of the electronic states", "method": {"name": "r²SCAN, with Löwdin's projections of the states", "program": "our DFT code", "known_error": "In our tests on 61 crystals, our DFT code and VASP agreed within 0.05 eV on a centre and 1 point on a share nine times in ten, but another choice of orbitals often changes a share by 10 to 60% of itself, and typically moves a centre by 0.1 eV, or by 0.3 for an early metal's d and 0.7 for a metal's p."}, "notes": ["Our DFT code projects the states on free atoms' orbitals, made orthogonal by Löwdin's method, and our own script averages over energy, so counts and shares are approximate.", "A shell's centre is the mean energy of the middle 80% of its filled states, over all its element's atoms, and its marks are the means around their 10% and 90% points. Its count includes its share of the bonds, so a formally empty shell has one too.", "What a shell has below the lowest energy that is counted, as in the 2s bands of N, O and F, is left out, so its count can be short.", "Energies are from the Fermi level, and states are counted down to −12 eV, or −17 for Ba 5p and Ge 4s. A shell may have gaps between its marks, so its centre is a mean and needn't be a level. Weight in a distant band can pull a mark far out, and the centre too.", "Densities of states are of both spins, and are converged to about 5%, except beside narrow peaks and in dips. Those at the Fermi level are averaged over about 0.1 eV, so beside a steep edge they take in its tail.", "The rest of the states lies in shells that aren't named, such as most elements' outer s, or in no orbital, as between the atoms. Most metals' empty p shells aren't projected on, so their neighbours' counts and shares take in part of that weight.", "The empty d shell of Ba is projected on for the shares, and not for the counts.", "The d shell of Ba is wide enough to take in part of the neighbours' states, so its weight at the Fermi level can be too high.", "These states are calculated without spin–orbit coupling, which would split Ba 5p."], "caution": "The crystal's structure or ground state is in some doubt; see the notes after the results.", "structure": {"cell": {"a": 7.638, "c": 9.426}, "sites": [["Ba", "3e", 0.5, 0, 0], ["Ba", "6i", 0.1721, 0.8279, 0.3263], ["Ge", "1a", 0, 0, 0], ["Ge", "2d", "1/3", "2/3", 0.6651], ["N", "2d", "1/3", "2/3", 0.1857]], "relaxed_in": "r²SCAN", "starting_structure": "a guess, made by putting other elements into a known structure and scaling its cell"}, "values": {"filled_shells": {"Ba 5p": {"electrons_per_atom": 6.0, "centre_eV": -14.1, "lower_mark_eV": -14.9, "upper_mark_eV": -13.4}, "Ge 4s": {"electrons_per_atom": 1.8, "centre_eV": -6.99, "lower_mark_eV": -7.1, "upper_mark_eV": -6.9}, "Ge 4p": {"electrons_per_atom": 4.1, "centre_eV": -0.82, "lower_mark_eV": -1.4, "upper_mark_eV": -0.4}, "N 2p": {"electrons_per_atom": 4.7, "centre_eV": -2.43, "lower_mark_eV": -3.0, "upper_mark_eV": -2.0}}, "states_at_the_fermi_level_per_eV_per_atom": 0.18, "mean_states_per_eV_per_atom_in_ranges_from_the_fermi_level": {"−1.5 to 0 eV": 0.8, "−0.3 to 0 eV": 0.19, "0 to 0.3 eV": 0.47, "0 to 1.5 eV": 0.61}, "shares_at_the_fermi_level_percent": {"Ba 5d": 50, "Ge 4p": 13, "N 2p": 8, "the rest": 29}, "states_at_the_fermi_level_per_eV_per_atom_of_its_element": {"Ba 5d": 0.14, "Ge 4s": 0.002, "Ge 4p": 0.11, "N 2p": 0.1}}, "ground_state": {"method": "r²SCAN", "program": "our DFT code", "energy_above_hull_meV_per_atom": 56, "magnetic_order": "none"}, "notes_on_the_results": {"notes": ["Within 1.5 eV of the Fermi level the density of states, per eV and atom and averaged over about 0.1 eV, is highest (1.32) at −0.50 eV. It stays above half of that from −1.13 to −0.33 eV. Within 1.5 eV of the Fermi level it is lowest (0.13) at −0.10 eV.", "The remaining notes are on the crystal's structure and ground state.", "The ground state's bands, in r²SCAN, touch or overlap only slightly, and that functional can close a real gap."]}, "run_times": {"this_property": ["Our DFT code, r²SCAN single point with density of states, 2 runs (14 atoms, 144 k-points, 700-point k-mesh for the density of states): 40 to 54 s each on 16 vCPUs (AMD EPYC).", "Of these, the runs added for the analysis of the shells (methods run: r²SCAN) used 14 vCPU-minutes.", "Of these, the runs added for the analysis of the Fermi level (methods run: r²SCAN) used 11 vCPU-minutes.", "A calculation may also rest on runs that weren't added for it."]}}